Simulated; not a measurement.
{"material": "I4mm BaSrTi₂O₆(100) [perovskite (110)] on R-3m RbErO₂(10-11)", "family": "junctions of semiconductors and insulators", "design": {"substrate": "RbErO2", "film": "BaSrTi2O6", "fit": 1}, "method": "One abrupt interface between two stoichiometric slabs in vacuum, at 0 K, with the film strained to the substrate. Indices are on the axes of each space group's standard setting. Each crystal was relaxed beforehand in r²SCAN+rVV10 in VASP. The learned potential PET-MAD ranked its faces and endings, and with D3 chose the arrangement, and but for magnetic metals and some other magnets set the film's thinning and inner displacements and each slab's far face, which DFT holds as they are. r²SCAN+rVV10 in our DFT code (PAW, 480 eV, dipole correction) relaxed up to 6 Å on each side of the interface, and the same atoms of each slab alone, for up to three pairs of endings. The values are those of the pair with the highest work of separation less the cost of its two cuts, which is the potential's less what the bare slabs gain in DFT. Band edges are those of the unstrained bulk crystals in HSE06, plus any spin–orbit shift from r²SCAN in VASP, lined up by the atoms' potentials in each slab's middle, and followed to the interface along any field there.", "check_against_measurements": {"summary": "The valence offsets were compared with published measurements on 103 pairs, whatever face was measured, and the conduction offsets on 40, many of them derived from measured gaps. They were 0.91 and 0.93 eV off (root mean square). Half of the valence offsets were within 0.38 eV, but 19 missed by over 1 eV, and the worst by 3.9 eV. Sorted afterwards, those with a face that is said to be made neutral by a partly filled plane, or with a warning of a field, did no better than predicting no change, and those with a gap of over 6 eV were about 1.2 eV off. The work and the dipole are unchecked. About a fifth of the library was added after this comparison: most of its magnets, ordered alloys and semimetals, every crystal of over 24 atoms, and those with Pr, Nd or a noble gas.", "properties": {"valence offset": {"bar": "missed, with a mean error in a change of 0.92 eV, against a bar of 0.35 and 1.76 for predicting no change", "least_change_taken_as_resolved": "0.95 eV"}, "conduction offset": {"bar": "missed, with a mean error in a change of 0.70 eV, against a bar of 0.35 and 1.42 for predicting no change", "least_change_taken_as_resolved": "0.95 eV"}}}, "known_limit": "Where our DFT code holds a lanthanide's 4f shell in the core, it uses pslibrary's PAW files with an added f projector. That projector was set by agreement with VASP, so a repeat in VASP isn't wholly independent. Our DFT code often warns that a k-mesh, which is shifted off Γ, lacks the crystal's symmetry. For 107 bulk crystals with that warning, the HSE06 gaps were within 0.1 eV of VASP's. Its effect on the slabs is untested.", "warnings": ["The 4f electrons of Er are held in the core, as for a trivalent atom, by pslibrary's PAW files with an added f projector that was set by agreement with VASP.", "BaSrTi₂O₆ is a small ordered cell, which stands for a crystal whose mixed atoms are usually disordered. Its gap and band edges may differ from a random one's by a few tenths of an eV.", "Nothing tests how far the two crystals would react in time, or whether this interface could be grown. Other faces, endings or oxygen contents can give very different values."], "caution": "Some of these results are doubtful; see the notes after them.", "substrate": {"formula": "RbErO2", "space_group": "R-3m", "lattice_lengths_A": [3.425, 3.425, 19.4], "face": "(10-11)", "cells_in_the_ending": 2, "outer_planes_before_relaxing": "Rb, O₂ at 0.7 Å, Er₂ at 1.5 Å, O₂ at 2.3 Å", "on_the_relaxed_bare_face": "each element's outermost atom lies at a depth of 0.0 Å for Rb, 1.4 Å for O and 2.3 Å for Er", "hse06_gap_eV": 5.09, "r2scan_rvv10_gap_without_spin_orbit_coupling_eV": 4.09, "spin_orbit_coupling_included": true, "bare_ionisation_energy_eV": 3.95, "bare_electron_affinity_eV": -1.14}, "film": {"formula": "BaSrTi2O6", "space_group": "I4mm", "lattice_lengths_A": [5.577, 5.577, 7.928], "face": "(100)", "cells_in_the_ending": 1, "outer_planes_before_relaxing": "O₂, BaSrTi₂O₂ at 1.4 Å, O₄ at 2.8 Å (the cut goes through a plane of O₄, and leaves it partly filled, with O₂)", "on_the_relaxed_bare_face": "each element's outermost atom lies at a depth of 0.0 Å for O, 0.8 Å for Ba, 1.1 Å for Sr and 1.2 Å for Ti", "note": "The lattice lengths are the unstrained crystal's, and the bare levels the strained film's.", "hse06_gap_eV": 3.31, "r2scan_rvv10_gap_without_spin_orbit_coupling_eV": 2.23, "spin_orbit_coupling_included": true, "bare_ionisation_energy_eV": 6.9, "bare_electron_affinity_eV": 3.59}, "fit": "2 cells of BaSrTi₂O₆(100) on 4 of RbErO₂(10-11), with [001] along [2-31-1], in 89.6 Å² and 252 atoms; the film is strained by +5.0% and −3.5% in the plane and −0.2% along its normal", "values": {"valence_offset_eV": 0.14, "conduction_offset_eV": -1.64, "work_of_separation_J_per_m2": 1.08, "shortest_distance_across_A": 1.87, "interface_dipole_eV": 3.09, "alignment": "between types I and II, as the two valence edges are nearly level"}, "standard_errors": {}, "definitions": {"valence_offset_eV": "The film's valence edge less the substrate's.", "conduction_offset_eV": "The film's conduction edge less the substrate's.", "work_of_separation_J_per_m2": "The energy to part the interface into two relaxed slabs, with the film still strained.", "shortest_distance_across_A": "The shortest distance between an atom of the substrate and one of the film.", "interface_dipole_eV": "How far joining raises the film's levels against the substrate's, from where a common vacuum level puts them."}, "search": ["the learned potential PET-MAD, with D3's dispersion, relaxed 32 placings, and has a work of separation of 1.11 J/m² for this one", "RbErO₂(10-11) is made neutral by a partly filled outer plane, and ends, before relaxing and in 2 cells of its face, in Rb, O₂ at 0.7 Å, Er₂ at 1.5 Å, O₂ at 2.3 Å", "BaSrTi₂O₆ ends, before relaxing and in one cell of its face, in O₂, BaSrTi₂O₂ at 1.4 Å, O₄ at 2.8 Å (the cut goes through a plane of O₄, and leaves it partly filled, with O₂)", "BaSrTi₂O₆'s indices are on its ordered cell's axes, and its (100) is the (110) face of its parent perovskite", "the potential has no spin, and was given Y in place of Er"], "other_endings": [], "bonding": "shortest distance across 1.87 Å (Ti–O, the film's atom first); contacts within 1.17 times their covalent radii and 0.7 Å of both atoms' shortest: Ti–O 2.2 per nm² at 1.87–1.88 Å, O–Er 4.5 per nm² at 2.23–2.38 Å, O–Rb 5.6 per nm² at 2.49–2.78 Å, Sr–O 2.2 per nm² at 2.55 Å, Ba–O 1.1 per nm² at 2.68 Å", "structure": {"cell_A": [[-5.137, -6.542, 0.0], [8.562, -6.542, 0.0], [0.0, 0.0, 56.0]], "symbols": "Rb O O Er Er O O Rb Rb O O Er Er O O Rb Rb O O Er Er O O Rb Rb O O Er Er O O Rb Rb O O Er Er O O Rb Rb O O Er Er O O Rb Rb O O Er Er O O Rb Rb O O Er Er O O Rb Rb O O Er Er O O Rb Rb O O Er Er O O Rb Rb O O Er Er O O Rb Rb O O Er Er O O Rb Rb O O Er Er O O Rb Rb O O Er Er O O Rb O O Ba Sr Ti Ti O O O O O O Ba Sr Ti Ti O O O O O O Ba Sr Ti Ti O O O O O O Ba Sr Ti Ti O O O O O O Ba Sr Ti Ti O O O O O O Ba Sr Ti Ti O O O O O O Ba Sr Ti Ti O O O O O O Ba Sr Ti Ti O O O O O O Ba Sr Ti Ti O O O O O O Ba Sr Ti Ti O O O O O O Ba Sr Ti Ti O O O O O O Ba Sr Ti Ti O O O O O O Ba Sr Ti Ti O O O O O O Ba Sr Ti Ti O O O O", "substrate_atoms": 112, "positions_from_the_learned_potential_A": [[3.42, -8.57, 7.3], [5.08, -7.32, 8.98], [0.06, -0.75, 8.95], [-0.0, -6.32, 9.85], [-3.42, -6.21, 9.93], [3.4, -11.45, 10.63], [-1.69, -4.92, 10.65], [5.14, -9.27, 11.03], [-0.01, -2.74, 10.98], [6.85, -7.04, 11.93], [3.42, -7.02, 11.96], [3.42, -12.24, 12.77], [-1.7, -5.7, 12.78], [-3.43, -4.45, 13.59], [-0.0, -4.45, 13.6], [-1.71, -2.24, 14.27], [3.42, -8.78, 14.27], [0.0, -0.01, 14.93], [5.14, -6.55, 14.93], [-3.42, -5.29, 15.73], [0.0, -5.29, 15.73], [-1.71, -4.02, 16.54], [3.42, -10.56, 16.54], [0.0, -1.79, 17.2], [5.14, -8.33, 17.2], [-3.42, -6.11, 17.86], [0.0, -6.11, 17.86], [-1.71, -4.84, 18.66], [3.42, -11.38, 18.66], [-0.0, -3.57, 19.47], [5.14, -10.11, 19.47], [3.42, -7.89, 20.13], [6.85, -7.89, 20.13], [-1.71, -5.66, 20.79], [3.42, -12.2, 20.79], [0.0, -4.39, 21.6], [-3.42, -4.39, 21.6], [3.42, -9.67, 22.4], [-1.71, -3.12, 22.4], [5.14, -7.44, 23.06], [0.0, -0.9, 23.06], [0.01, -5.26, 23.74], [-3.42, -5.24, 23.74], [3.42, -10.51, 24.61], [-1.68, -3.97, 24.58], [5.14, -9.23, 25.49], [0.01, -2.78, 25.49], [7.0, -7.08, 26.33], [3.3, -7.03, 25.78], [3.47, -11.34, 26.74], [-1.74, -4.97, 26.62], [5.3, -10.3, 27.54], [-0.03, -3.78, 27.72], [-1.67, -2.46, 28.25], [4.93, -10.49, 29.74], [-1.99, -7.22, 28.36], [1.71, -2.03, 7.3], [-1.77, -7.32, 8.98], [1.77, -7.29, 8.95], [6.85, -6.32, 9.85], [3.43, -6.21, 9.93], [1.69, -4.9, 10.63], [5.16, -4.92, 10.65], [3.43, -2.73, 11.03], [1.7, -9.29, 10.98], [0.0, -7.04, 11.93], [-3.43, -7.02, 11.96], [1.7, -5.7, 12.77], [5.15, -5.7, 12.78], [3.42, -4.45, 13.59], [1.71, -10.99, 13.6], [0.0, -8.78, 14.27], [1.71, -2.24, 14.27], [1.71, -6.55, 14.93], [-1.71, -6.55, 14.93], [3.42, -5.29, 15.73], [6.85, -5.29, 15.73], [5.14, -4.02, 16.54], [1.71, -4.02, 16.54], [1.71, -8.33, 17.2], [-1.71, -8.33, 17.2], [3.42, -6.11, 17.86], [6.85, -6.11, 17.86], [5.14, -4.84, 18.66], [1.71, -4.84, 18.66], [1.71, -10.11, 19.47], [3.42, -3.57, 19.47], [1.71, -1.34, 20.13], [0.0, -7.89, 20.13], [5.14, -5.66, 20.79], [1.71, -5.66, 20.79], [1.71, -10.93, 21.6], [3.42, -4.39, 21.6], [1.71, -3.12, 22.4], [-0.0, -9.67, 22.4], [-1.71, -7.44, 23.06], [1.71, -7.44, 23.06], [6.86, -5.26, 23.75], [3.42, -5.24, 23.74], [1.71, -3.96, 24.61], [5.16, -3.98, 24.59], [3.4, -2.71, 25.48], [1.73, -9.33, 25.48], [0.15, -7.11, 26.18], [-3.57, -7.03, 25.82], [1.73, -4.83, 26.73], [5.09, -4.97, 26.64], [3.53, -3.79, 27.57], [1.68, -10.34, 27.71], [0.01, -9.02, 28.16], [1.23, -2.45, 29.25], [4.69, -7.19, 28.42], [5.16, -5.25, 48.7], [5.09, -10.15, 48.66], [0.4, -9.38, 47.82], [2.93, -6.09, 47.59], [3.93, -9.54, 47.47], [6.13, -6.08, 47.5], [2.6, -10.88, 47.57], [5.18, -7.68, 47.49], [4.74, -10.12, 45.97], [2.66, -8.31, 46.38], [5.49, -5.3, 46.02], [7.66, -6.95, 46.38], [5.06, -7.76, 44.76], [2.5, -11.11, 44.82], [4.16, -4.52, 44.82], [1.63, -7.88, 44.82], [3.05, -5.97, 44.82], [0.52, -9.32, 44.83], [5.39, -5.22, 43.43], [7.52, -6.85, 43.42], [4.96, -10.13, 43.4], [2.81, -8.49, 43.41], [0.38, -9.41, 42.02], [2.9, -6.2, 42.03], [3.76, -9.47, 42.03], [6.32, -6.2, 42.02], [2.63, -10.9, 42.02], [5.19, -7.63, 42.02], [4.97, -10.13, 40.64], [2.81, -8.49, 40.64], [5.39, -5.23, 40.62], [7.52, -6.85, 40.62], [5.09, -7.77, 39.24], [2.47, -11.1, 39.24], [4.19, -4.56, 39.24], [1.62, -7.84, 39.24], [3.06, -5.99, 39.24], [0.48, -9.27, 39.24], [5.39, -5.22, 37.86], [7.52, -6.85, 37.85], [4.96, -10.13, 37.84], [2.81, -8.49, 37.84], [0.38, -9.41, 36.46], [2.9, -6.2, 36.46], [3.76, -9.47, 36.46], [6.32, -6.2, 36.46], [2.63, -10.9, 36.46], [5.19, -7.63, 36.46], [4.96, -10.16, 35.11], [2.82, -8.51, 35.06], [5.43, -5.22, 35.05], [7.53, -6.84, 35.0], [5.1, -7.77, 33.68], [2.49, -11.08, 33.77], [4.17, -4.48, 33.72], [1.62, -7.88, 33.66], [3.08, -5.98, 33.72], [0.5, -9.31, 33.68], [5.31, -5.21, 32.24], [7.55, -7.03, 32.11], [5.03, -10.05, 32.36], [2.83, -8.48, 32.28], [0.34, -9.39, 30.79], [2.99, -6.2, 31.19], [3.68, -9.61, 30.83], [6.35, -6.08, 31.03], [2.66, -11.02, 31.31], [5.21, -7.54, 30.84], [2.75, -8.92, 29.38], [6.41, -5.42, 29.33], [0.88, -1.98, 48.7], [0.81, -6.88, 48.66], [-3.88, -6.11, 47.82], [-1.36, -2.81, 47.59], [-0.35, -6.27, 47.47], [1.85, -2.81, 47.5], [-1.68, -7.61, 47.57], [0.9, -4.41, 47.49], [0.45, -6.85, 45.97], [-1.62, -5.04, 46.38], [1.21, -2.03, 46.02], [3.38, -3.68, 46.38], [0.78, -4.49, 44.76], [-1.78, -7.84, 44.82], [-0.12, -1.25, 44.82], [-2.66, -4.61, 44.82], [-1.23, -2.7, 44.82], [-3.76, -6.04, 44.83], [1.11, -1.95, 43.43], [3.24, -3.58, 43.42], [0.68, -6.86, 43.4], [-1.47, -5.21, 43.41], [-3.9, -6.14, 42.02], [-1.38, -2.93, 42.03], [-0.52, -6.2, 42.03], [2.04, -2.93, 42.02], [-1.65, -7.63, 42.02], [0.91, -4.36, 42.02], [0.68, -6.86, 40.64], [-1.47, -5.22, 40.64], [1.11, -1.96, 40.62], [3.24, -3.58, 40.62], [0.81, -4.5, 39.24], [-1.81, -7.83, 39.24], [-0.1, -1.29, 39.24], [-2.67, -4.57, 39.24], [-1.22, -2.72, 39.24], [-3.8, -6.0, 39.24], [1.11, -1.95, 37.86], [3.24, -3.58, 37.85], [0.68, -6.86, 37.84], [-1.47, -5.21, 37.84], [-3.9, -6.14, 36.46], [-1.38, -2.93, 36.46], [-0.52, -6.2, 36.46], [2.04, -2.93, 36.46], [-1.65, -7.63, 36.46], [0.91, -4.36, 36.46], [0.69, -6.88, 35.06], [-1.47, -5.24, 35.06], [1.15, -1.95, 35.02], [3.26, -3.59, 35.11], [0.81, -4.5, 33.74], [-1.84, -7.84, 33.63], [-0.06, -1.36, 33.64], [-2.72, -4.51, 33.68], [-1.21, -2.75, 33.76], [-3.8, -6.01, 33.59], [1.1, -2.04, 32.23], [3.28, -3.52, 32.39], [0.74, -6.93, 32.19], [-1.49, -5.13, 32.23], [-3.94, -6.25, 30.88], [-1.55, -2.9, 30.75], [-0.5, -6.01, 31.04], [2.03, -3.17, 30.77], [-1.56, -7.53, 30.88], [1.02, -4.59, 31.12], [-0.75, -5.21, 29.4], [3.31, -4.16, 29.77]], "relaxed_positions_A": [[3.42, -8.57, 7.3], [5.08, -7.32, 8.98], [0.06, -0.75, 8.95], [-0.0, -6.32, 9.85], [-3.42, -6.21, 9.93], [3.4, -11.45, 10.63], [-1.69, -4.92, 10.65], [5.14, -9.27, 11.03], [-0.01, -2.74, 10.98], [6.85, -7.04, 11.93], [3.42, -7.02, 11.96], [3.42, -12.24, 12.77], [-1.7, -5.7, 12.78], [-3.43, -4.45, 13.59], [-0.0, -4.45, 13.6], [-1.71, -2.24, 14.27], [3.42, -8.78, 14.27], [0.0, -0.01, 14.93], [5.14, -6.55, 14.93], [-3.42, -5.29, 15.73], [0.0, -5.29, 15.73], [-1.71, -4.02, 16.54], [3.42, -10.56, 16.54], [0.0, -1.79, 17.2], [5.14, -8.33, 17.2], [-3.42, -6.11, 17.86], [0.0, -6.11, 17.86], [-1.71, -4.84, 18.66], [3.42, -11.38, 18.66], [0.0, -3.57, 19.47], [5.14, -10.11, 19.47], [3.42, -7.89, 20.13], [6.85, -7.89, 20.13], [-1.71, -5.66, 20.79], [3.42, -12.2, 20.79], [0.0, -4.39, 21.6], [-3.42, -4.39, 21.6], [3.42, -9.67, 22.4], [-1.71, -3.12, 22.4], [5.14, -7.44, 23.06], [0.0, -0.9, 23.06], [0.01, -5.22, 23.71], [-3.42, -5.21, 23.71], [3.42, -10.5, 24.57], [-1.68, -3.96, 24.53], [5.13, -9.25, 25.44], [0.01, -2.79, 25.44], [7.0, -7.08, 26.26], [3.3, -7.01, 25.74], [3.47, -11.32, 26.67], [-1.75, -4.94, 26.56], [5.3, -10.29, 27.45], [-0.05, -3.78, 27.64], [-1.68, -2.46, 28.15], [4.95, -10.49, 29.64], [-1.99, -7.23, 28.3], [1.71, -2.03, 7.3], [-1.77, -7.32, 8.98], [1.77, -7.29, 8.95], [6.85, -6.32, 9.85], [3.43, -6.21, 9.93], [1.69, -4.9, 10.63], [5.16, -4.92, 10.65], [3.43, -2.73, 11.03], [1.7, -9.29, 10.98], [0.0, -7.04, 11.93], [-3.43, -7.02, 11.96], [1.7, -5.7, 12.77], [5.15, -5.7, 12.78], [3.42, -4.45, 13.59], [1.71, -10.99, 13.6], [0.0, -8.78, 14.27], [1.71, -2.24, 14.27], [1.71, -6.55, 14.93], [-1.71, -6.55, 14.93], [3.42, -5.29, 15.73], [6.85, -5.29, 15.73], [5.14, -4.02, 16.54], [1.71, -4.02, 16.54], [1.71, -8.33, 17.2], [-1.71, -8.33, 17.2], [3.42, -6.11, 17.86], [6.85, -6.11, 17.86], [5.14, -4.84, 18.66], [1.71, -4.84, 18.66], [1.71, -10.11, 19.47], [3.42, -3.57, 19.47], [1.71, -1.34, 20.13], [0.0, -7.89, 20.13], [5.14, -5.66, 20.79], [1.71, -5.66, 20.79], [1.71, -10.93, 21.6], [3.42, -4.39, 21.6], [1.71, -3.12, 22.4], [0.0, -9.67, 22.4], [-1.71, -7.44, 23.06], [1.71, -7.44, 23.06], [6.86, -5.23, 23.72], [3.42, -5.22, 23.71], [1.7, -3.95, 24.57], [5.16, -3.97, 24.53], [3.41, -2.72, 25.43], [1.72, -9.34, 25.43], [0.15, -7.1, 26.13], [-3.57, -7.01, 25.78], [1.73, -4.81, 26.66], [5.09, -4.96, 26.57], [3.55, -3.79, 27.46], [1.67, -10.34, 27.62], [0.0, -9.03, 28.06], [1.17, -2.45, 29.17], [4.69, -7.19, 28.35], [5.17, -5.25, 48.61], [5.1, -10.15, 48.56], [0.41, -9.38, 47.73], [2.94, -6.09, 47.5], [3.94, -9.54, 47.38], [6.14, -6.08, 47.4], [2.61, -10.88, 47.48], [5.19, -7.68, 47.4], [4.75, -10.12, 45.88], [2.67, -8.31, 46.29], [5.5, -5.3, 45.93], [7.67, -6.95, 46.28], [5.08, -7.76, 44.66], [2.51, -11.11, 44.73], [4.17, -4.52, 44.73], [1.64, -7.88, 44.73], [3.06, -5.97, 44.73], [0.53, -9.32, 44.73], [5.4, -5.22, 43.34], [7.53, -6.85, 43.33], [4.97, -10.13, 43.31], [2.82, -8.49, 43.32], [0.39, -9.41, 41.93], [2.91, -6.2, 41.93], [3.77, -9.47, 41.93], [6.33, -6.2, 41.93], [2.64, -10.9, 41.93], [5.2, -7.63, 41.93], [4.98, -10.13, 40.55], [2.82, -8.49, 40.54], [5.4, -5.23, 40.53], [7.53, -6.85, 40.53], [5.1, -7.77, 39.15], [2.48, -11.1, 39.15], [4.2, -4.56, 39.15], [1.63, -7.84, 39.15], [3.07, -6.0, 39.15], [0.49, -9.27, 39.15], [5.4, -5.22, 37.77], [7.53, -6.85, 37.76], [4.97, -10.13, 37.74], [2.82, -8.49, 37.75], [0.39, -9.41, 36.36], [2.91, -6.2, 36.37], [3.77, -9.47, 36.36], [6.33, -6.2, 36.36], [2.64, -10.9, 36.36], [5.2, -7.63, 36.36], [4.97, -10.15, 35.02], [2.83, -8.51, 34.96], [5.44, -5.21, 34.96], [7.54, -6.84, 34.91], [5.11, -7.77, 33.58], [2.52, -11.06, 33.68], [4.18, -4.48, 33.63], [1.64, -7.88, 33.57], [3.09, -5.98, 33.63], [0.51, -9.31, 33.59], [5.33, -5.21, 32.15], [7.56, -7.02, 32.02], [5.02, -10.07, 32.27], [2.83, -8.47, 32.17], [0.35, -9.39, 30.69], [3.0, -6.16, 31.11], [3.69, -9.61, 30.72], [6.36, -6.07, 30.93], [2.67, -11.02, 31.21], [5.22, -7.53, 30.76], [2.75, -8.97, 29.24], [6.37, -5.36, 29.23], [0.89, -1.98, 48.61], [0.82, -6.88, 48.56], [-3.87, -6.11, 47.73], [-1.35, -2.81, 47.5], [-0.34, -6.27, 47.38], [1.86, -2.81, 47.4], [-1.67, -7.61, 47.48], [0.91, -4.41, 47.4], [0.47, -6.85, 45.88], [-1.61, -5.04, 46.29], [1.22, -2.03, 45.93], [3.39, -3.68, 46.28], [0.79, -4.49, 44.66], [-1.77, -7.84, 44.73], [-0.11, -1.25, 44.73], [-2.64, -4.61, 44.73], [-1.22, -2.7, 44.73], [-3.75, -6.05, 44.73], [1.12, -1.95, 43.34], [3.25, -3.58, 43.33], [0.69, -6.86, 43.31], [-1.46, -5.21, 43.32], [-3.89, -6.14, 41.93], [-1.37, -2.93, 41.93], [-0.51, -6.2, 41.93], [2.05, -2.93, 41.93], [-1.64, -7.63, 41.93], [0.92, -4.36, 41.93], [0.69, -6.86, 40.55], [-1.46, -5.22, 40.54], [1.12, -1.96, 40.53], [3.25, -3.58, 40.53], [0.82, -4.5, 39.15], [-1.8, -7.83, 39.15], [-0.08, -1.29, 39.15], [-2.66, -4.57, 39.15], [-1.21, -2.72, 39.15], [-3.79, -6.0, 39.15], [1.12, -1.95, 37.77], [3.25, -3.58, 37.76], [0.69, -6.86, 37.74], [-1.46, -5.21, 37.75], [-3.89, -6.14, 36.36], [-1.37, -2.93, 36.37], [-0.51, -6.2, 36.36], [2.05, -2.93, 36.36], [-1.64, -7.63, 36.36], [0.92, -4.36, 36.36], [0.7, -6.88, 34.97], [-1.46, -5.24, 34.97], [1.15, -1.96, 34.94], [3.27, -3.58, 35.02], [0.82, -4.5, 33.65], [-1.82, -7.85, 33.55], [-0.06, -1.35, 33.55], [-2.7, -4.51, 33.59], [-1.21, -2.75, 33.67], [-3.78, -6.01, 33.51], [1.12, -2.03, 32.16], [3.28, -3.54, 32.29], [0.75, -6.92, 32.1], [-1.49, -5.13, 32.13], [-3.92, -6.24, 30.82], [-1.52, -2.9, 30.65], [-0.49, -6.01, 30.94], [2.03, -3.16, 30.66], [-1.56, -7.52, 30.81], [1.02, -4.58, 31.03], [-0.72, -5.21, 29.3], [3.3, -4.14, 29.65]], "largest_force_eV_per_A": 0.058}, "notes_on_the_results": {"warnings": ["Alone, the slab of RbErO₂ has states deep in its gap, as a face that isn't fully reconstructed does. Its bare levels, the dipole and the work may therefore be far from a real surface's, and so may the line-up where the crystals hardly bond.", "In the slab of BaSrTi₂O₆, the elements' potentials have shifted from the bulk's by amounts that differ by 0.45 eV, and their mean places its edges.", "BaSrTi₂O₆'s bare levels, and so the dipole, are those of its partly filled plane, and may be far from a real surface's. So may the line-up, where the crystals hardly bond.", "The joined cell has rearranged, moving an atom of O in RbErO₂ by 2.7 Å and an atom of O in BaSrTi₂O₆ by 1.9 Å, and another search could end elsewhere.", "The crystals have begun to react or mix, and the values include that. These atoms have lost at least half of their shortest bonds to their own crystal, and are bonded to the other: 2 O of RbErO₂ (from Er to Ti)."]}, "run_times": ["structure search with the learned potential PET-MAD and D3 (252 atoms): 920 s on 16 vCPUs (AMD EPYC).", "r²SCAN+rVV10 potentials and edges of a bulk crystal in our DFT code, 2 runs (4 to 10 atoms): 5 to 10 s each on 16 vCPUs (AMD EPYC).", "HSE06 band edges of a bulk crystal in our DFT code (4 atoms): 30 s on 16 vCPUs (Intel Xeon).", "HSE06 band edges of a bulk crystal in our DFT code (10 atoms): 11 s on 16 vCPUs (AMD EPYC).", "r²SCAN+rVV10 relaxation of a slab in our DFT code, 3 runs (112 to 252 atoms): 129 to 530 s each on 16 vCPUs (AMD EPYC, Intel Xeon).", "r²SCAN+rVV10 single point of a slab in our DFT code, 3 runs (112 to 252 atoms): 93 to 385 s each on 16 vCPUs (AMD EPYC, Intel Xeon)."]}